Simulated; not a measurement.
{"series": "Wet etching by OH⁻, with no further water molecules: Si(GeH₃)–GeH₃, with H or OH on the centre", "what_changes": "the number of OH groups on the centre", "about": "These values are gathered from the members' own records, and the series may have further members that aren't given here. A pair of members is compared in the methods that have both. The methods disagree on it if two put it in opposite orders, each by more than any stated margin, and it's otherwise too close to tell if one is within that margin. Signs are counted likewise. A percentage is null where the mean size is within the margin. Agreement between methods doesn't show that they're right.", "quantities": [{"quantity": "the free-energy barrier at 25 °C, in kJ/mol, as the largest rise from the separate reactants, their complex or an intermediate", "methods_and_checks": ["Each cluster is a free molecule, whose name gives the bond that breaks after a dash, or as atoms 1 and 2 of its SMILES, and one step's rate isn't a film's etch rate. The functionals' values are def2-TZVPD single points by PySCF 2.15.1, in SMD water unless another continuum is named, on B3LYP-D4's structures, which a learned potential proposed, and with B3LYP-D4's vibrations. Any CCSD(T) is Psi4 1.11's DLPNO, with MP2's correction to the basis limit and ωB97M-V's solvation. The separate reactants are the cluster alone, and the etchant with its waters, each at 1 mol/L but for water, which is pure. Every method's barrier is along the path whose top is the lowest found by ωB97M-V, though it may start from a minimum beside that path, and every method's highest free energy is on that same path, which needn't be the lowest by the other methods. These calculations missed their check against measurements. ωB97M-V's barriers are 13 kJ/mol (17%) off on average for molecules in water, and order 49 of 53 clearly different pairs rightly, but its differences are about as far off as the measured ones are large. Against films' etch rates it's 27 kJ/mol (30%) off for Si, Ge and their compounds, and 44 (54%) too low for metals' oxides. It orders only 24 of 35 clear pairs of films rightly, and wrongly makes nitride faster than silica in dilute HF, and Ge slower than Si in H₂O₂.", "The continuum alone hydrates a small ion too weakly, so with few waters the separate reactants lie too high, by tens of kJ/mol where there are none, and the levels above them are too low. The barrier can still be much higher, with so little water to carry a proton or hydrate the group that leaves.", "Water's own path also runs in such a bath, so a barrier above water's doesn't mean that this etchant slows the step."], "members": [{"member": "SiH₂(GeH₃)–GeH₃", "note": "Associative.", "ωB97M-V": 27.4, "PBE0-D3(BJ)": 31.4, "r²SCAN-D4": 25.1, "LC-ωPBE-D3(BJ)": 33.3, "CCSD(T)": 33.4, "ωB97M-V in C-PCM": 28.0}, {"member": "Si(GeH₃)(OH)₂–GeH₃", "note": "Associative.", "ωB97M-V": 54.6, "PBE0-D3(BJ)": 60.5, "r²SCAN-D4": 58.9, "LC-ωPBE-D3(BJ)": 57.9, "CCSD(T)": 61.8, "ωB97M-V in C-PCM": 49.2}], "agreement": {"margin": 4.0, "all methods": {"on_each_member's_sign": {"agree": 2, "disagree": 0}, "on_each_pair's_order": {"agree": 1, "disagree": 0}}, "PBE0-D3(BJ) against ωB97M-V": {"on_each_member's_sign": {"agree": 2, "disagree": 0}, "on_each_pair's_order": {"agree": 1, "disagree": 0}, "mean_difference": 4.95, "mean_absolute_difference_as_percent_of_the_mean_size": 12.1, "mean_absolute_difference_in_changes_between_members_as_percent_of_their_mean_size": 7.0}, "r²SCAN-D4 against ωB97M-V": {"on_each_member's_sign": {"agree": 2, "disagree": 0}, "on_each_pair's_order": {"agree": 1, "disagree": 0}, "mean_difference": 1.0, "mean_absolute_difference_as_percent_of_the_mean_size": 8.0, "mean_absolute_difference_in_changes_between_members_as_percent_of_their_mean_size": 24.3}, "LC-ωPBE-D3(BJ) against ωB97M-V": {"on_each_member's_sign": {"agree": 2, "disagree": 0}, "on_each_pair's_order": {"agree": 1, "disagree": 0}, "mean_difference": 4.6, "mean_absolute_difference_as_percent_of_the_mean_size": 11.2, "mean_absolute_difference_in_changes_between_members_as_percent_of_their_mean_size": 9.6}, "CCSD(T) against ωB97M-V": {"on_each_member's_sign": {"agree": 2, "disagree": 0}, "on_each_pair's_order": {"agree": 1, "disagree": 0}, "mean_difference": 6.6, "mean_absolute_difference_as_percent_of_the_mean_size": 16.1, "mean_absolute_difference_in_changes_between_members_as_percent_of_their_mean_size": 4.4}, "ωB97M-V in C-PCM against ωB97M-V": {"on_each_member's_sign": {"agree": 2, "disagree": 0}, "on_each_pair's_order": {"agree": 1, "disagree": 0}, "mean_difference": -2.4, "mean_absolute_difference_as_percent_of_the_mean_size": 7.3, "mean_absolute_difference_in_changes_between_members_as_percent_of_their_mean_size": 22.1}}}, {"quantity": "the path's highest free energy above the separate reactants at 25 °C, in kJ/mol", "methods_and_checks": ["Each cluster is a free molecule, whose name gives the bond that breaks after a dash, or as atoms 1 and 2 of its SMILES, and one step's rate isn't a film's etch rate. The functionals' values are def2-TZVPD single points by PySCF 2.15.1, in SMD water unless another continuum is named, on B3LYP-D4's structures, which a learned potential proposed, and with B3LYP-D4's vibrations. Any CCSD(T) is Psi4 1.11's DLPNO, with MP2's correction to the basis limit and ωB97M-V's solvation. The separate reactants are the cluster alone, and the etchant with its waters, each at 1 mol/L but for water, which is pure. Every method's barrier is along the path whose top is the lowest found by ωB97M-V, though it may start from a minimum beside that path, and every method's highest free energy is on that same path, which needn't be the lowest by the other methods. These calculations missed their check against measurements. ωB97M-V's barriers are 13 kJ/mol (17%) off on average for molecules in water, and order 49 of 53 clearly different pairs rightly, but its differences are about as far off as the measured ones are large. Against films' etch rates it's 27 kJ/mol (30%) off for Si, Ge and their compounds, and 44 (54%) too low for metals' oxides. It orders only 24 of 35 clear pairs of films rightly, and wrongly makes nitride faster than silica in dilute HF, and Ge slower than Si in H₂O₂.", "The continuum alone hydrates a small ion too weakly, so with few waters the separate reactants lie too high, by tens of kJ/mol where there are none, and the levels above them are too low. The barrier can still be much higher, with so little water to carry a proton or hydrate the group that leaves.", "Water's own path also runs in such a bath, so a barrier above water's doesn't mean that this etchant slows the step."], "members": [{"member": "SiH₂(GeH₃)–GeH₃", "ωB97M-V": 27.4, "PBE0-D3(BJ)": 31.4, "r²SCAN-D4": 25.1, "LC-ωPBE-D3(BJ)": 33.3, "CCSD(T)": 33.4, "ωB97M-V in C-PCM": 18.0}, {"member": "Si(GeH₃)(OH)₂–GeH₃", "ωB97M-V": -0.6, "PBE0-D3(BJ)": 0.4, "r²SCAN-D4": -7.4, "LC-ωPBE-D3(BJ)": 6.7, "CCSD(T)": 2.4, "ωB97M-V in C-PCM": -31.2}], "agreement": {"margin": 4.0, "all methods": {"on_each_member's_sign": {"agree": 1, "disagree": 1}, "on_each_pair's_order": {"agree": 1, "disagree": 0}}, "PBE0-D3(BJ) against ωB97M-V": {"on_each_member's_sign": {"agree": 1, "disagree": 0, "too_close_to_tell": 1}, "on_each_pair's_order": {"agree": 1, "disagree": 0}, "mean_difference": 2.5, "mean_absolute_difference_as_percent_of_the_mean_size": 17.9, "mean_absolute_difference_in_changes_between_members_as_percent_of_their_mean_size": 10.7}, "r²SCAN-D4 against ωB97M-V": {"on_each_member's_sign": {"agree": 1, "disagree": 0, "too_close_to_tell": 1}, "on_each_pair's_order": {"agree": 1, "disagree": 0}, "mean_difference": -4.55, "mean_absolute_difference_as_percent_of_the_mean_size": 32.5, "mean_absolute_difference_in_changes_between_members_as_percent_of_their_mean_size": 16.1}, "LC-ωPBE-D3(BJ) against ωB97M-V": {"on_each_member's_sign": {"agree": 1, "disagree": 0, "too_close_to_tell": 1}, "on_each_pair's_order": {"agree": 1, "disagree": 0}, "mean_difference": 6.6, "mean_absolute_difference_as_percent_of_the_mean_size": 47.1, "mean_absolute_difference_in_changes_between_members_as_percent_of_their_mean_size": 5.0}, "CCSD(T) against ωB97M-V": {"on_each_member's_sign": {"agree": 1, "disagree": 0, "too_close_to_tell": 1}, "on_each_pair's_order": {"agree": 1, "disagree": 0}, "mean_difference": 4.5, "mean_absolute_difference_as_percent_of_the_mean_size": 32.1, "mean_absolute_difference_in_changes_between_members_as_percent_of_their_mean_size": 10.7}, "ωB97M-V in C-PCM against ωB97M-V": {"on_each_member's_sign": {"agree": 1, "disagree": 0, "too_close_to_tell": 1}, "on_each_pair's_order": {"agree": 1, "disagree": 0}, "mean_difference": -20.0, "mean_absolute_difference_as_percent_of_the_mean_size": 142.9, "mean_absolute_difference_in_changes_between_members_as_percent_of_their_mean_size": 75.7}}}]}